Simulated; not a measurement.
{"formula": "Cs2AgLuF6", "space_group": "Fm-3m", "property": "Bader charges", "method": {"name": "r²SCAN, with Bader's analysis of the density", "program": "our DFT code", "known_error": "In our tests on over 100 crystals, our DFT code's and VASP's mean charges of an element differed by 0.01 e in the median, and by about 0.3 e at most, in perchlorates, where our DFT code's match a calculation with all the electrons."}, "notes": ["A Bader charge is not an oxidation state: in a salt it's usually smaller, and in an alloy it also counts how the atoms share the space.", "Our own script averages the atoms' charges, and gives any maximum of the density on a bond between two like atoms of a non-metal or metalloid to those atoms.", "The remaining notes are on the crystal's structure and ground state.", "r²SCAN puts Cu's and Ag's filled d levels too high, so such a compound's gap is typically 1 to 2 eV too narrow, and can close."], "values": {"mean_charges_e": {"Cs": 0.92, "Ag": 0.79, "Lu": 2.32, "F": -0.82}, "mean_basin_volumes_Å3": {"Cs": 33.7, "Ag": 19.2, "Lu": 11.5, "F": 15.6}}, "structure": {"cell": {"a": 9.154}, "sites": [["Cs", "8c", 0.25, 0.25, 0.25], ["Ag", "4a", 0, 0, 0], ["Lu", "4b", 0.5, 0.5, 0.5], ["F", "24e", 0.2676, 0, 0]], "relaxed_in": "r²SCAN", "starting_structure": "a guess, made by putting other elements into another crystal's structure, and relaxing or resizing it with learned potentials"}, "ground_state": {"method": "r²SCAN", "program": "our DFT code", "energy_above_hull_meV_per_atom": 0, "magnetic_order": "none"}, "run_times": {"this_property": ["Our DFT code, r²SCAN single point with Bader charges (10 atoms, 6×6×6 k-mesh): 8 s on 4 vCPUs (Intel Xeon)."]}}